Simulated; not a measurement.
{"property": "nucleation of a metal on a surface: a small cluster, flat against heaped", "metal": "Au", "atoms": 4, "substrate": "hydroxylated α-Al₂O₃(0001), with 15.3 bridging OH per nm²", "series": ["Au clusters on hydroxylated α-Al₂O₃(0001), with 15.3 bridging OH per nm², by the number of atoms", "Clusters of 4 atoms on hydroxylated α-Al₂O₃(0001), with 15.3 bridging OH per nm², by the metal", "Clusters of 4 Au atoms, by the substrate"], "slab": "The slab was cut from the bulk crystal, with 4 Al–O₃–Al layers, of which the lowest is held. Each outer Al was replaced by three H. Its back is bare and relaxed. Its cell has 154 atoms.", "method": "Plane-wave PAW DFT, with a dipole correction, a 2×2 k-mesh and 0.03 eV of Gaussian smearing, from which the energies are extrapolated to none. r²SCAN+rVV10 (cutoff 570 eV) chose the structures. PBEsol (510 eV) and rev-vdW-DF2 (510 eV) relaxed those again wherever they give a value, with no wider search. All are on r²SCAN+rVV10's lattice. HSE06+D3(BJ) (510 eV) gives single points on r²SCAN+rVV10's structures. In the DFT code each final energy had a search for lower electronic states with collinear spins, which doesn't try every magnetic order. There is no spin–orbit, zero-point or thermal term, and no vibrations were calculated. The free atom is in each method's lowest state, which needn't be the real atom's.", "search": "The learned potentials PET-MAD-S v1.6.0 and PET-OMat-S v1.0.0 (with D3) and a third one relaxed 450 random, grown and altered starts, and any that split or came within 4.3 Å of its periodic image was dropped. r²SCAN+rVV10 at 450 eV on a 1×1 k-mesh shifted off Γ began to relax 18 of their low structures, and went on with 8, of which 3 had the full settings. A potential also chose some of the relaxations' steps, but every structure here ends on DFT's own forces (at most 0.06 eV/Å, or 0.08 in the other relaxed methods).", "definitions": "A cluster is heaped if an atom sits on top of others, or stands over 1.2 Å above one and clearly further from the slab, so an upright one counts. Any other is called flat, and can be tilted, puckered or even three-dimensional. Either may be a saddle. One under which a bond of the slab has parted counts apart, as reacted. Reactions, alloying and defects weren't searched for. But for their difference, the energies are of the lower of flat and heaped, and a positive binding is a gain.", "known_errors": "This method missed our own marks against measurements. In r²SCAN+rVV10, dimers' binding on metals had a median error of 47% (0.09 eV; always guessing the measured median gives 34%), too strong in 6 of 14, with the right sign in 10 of 11 changes over 0.1 eV. Lone atoms' binding, nearly all on metals, had a median error of 26% (0.53 eV; always guessing the measured median gives 15%), too strong in 21 of 26, with the right sign in 48 of 62 changes over 0.1 eV. Whether the flat cluster of six is the lower gave the observed wetting in 50 of 59 pairs, and wrongly said 'wets' in 9 and 'does not wet' in 0, while guessing that metals alone are wetted gets 50. No nitride, silica or passivated face was among these. A search of twice the effort from another seed, on 25 random pairs of this sort, ended over 0.1 eV lower for 8 of 129 structures and as much higher for 1 (by at most 1.2 eV, or 11% of that one's binding against free atoms). It found 6 forms that the first hadn't, and missed 3. With a denser mesh (and a metal one layer thicker) or a wider sheet, the binding per atom of 12 clusters of four against free atoms moved by at most 0.09 eV (2%). Heaped less flat moved by at most 0.11 eV (10% of its mean size), but for one case whose new search missed the lowest heap, by 2.0 eV.", "doubts": ["Some of these results are doubtful; see the notes after them."], "note": "Its flat form's atoms differ in height by 0.8 Å, so that form isn't a level layer.", "energies_eV": {"heaped less flat, for the whole cluster (positive if flat is lower)": {"r²SCAN+rVV10": -1.1, "PBEsol": -1.2, "rev-vdW-DF2": -1.05, "HSE06+D3(BJ)": -0.9}, "binding per atom, against lone adatoms": {"r²SCAN+rVV10": 1.31, "PBEsol": 1.46, "rev-vdW-DF2": 1.29, "HSE06+D3(BJ)": 1.28}, "binding of the last atom, against a lone adatom": {"r²SCAN+rVV10": 2.28, "PBEsol": 2.51, "rev-vdW-DF2": 2.24}, "energy per atom over the bulk metal": {"r²SCAN+rVV10": 1.49, "PBEsol": 1.42, "rev-vdW-DF2": 1.26}, "binding per atom, against free atoms": {"r²SCAN+rVV10": 2.33, "PBEsol": 2.31, "rev-vdW-DF2": 2.11, "HSE06+D3(BJ)": 2.06}, "binding against two clusters, of 2 and 2 atoms": {"r²SCAN+rVV10": 0.95, "PBEsol": 0.97, "rev-vdW-DF2": 0.74, "HSE06+D3(BJ)": 0.79}}, "agreement_on_the_sign": {"heaped less flat, for the whole cluster (positive if flat is lower)": "all 4 methods agree", "binding per atom, against lone adatoms": "all 4 methods agree"}, "changes_of_form": ["Of the flat structures that r²SCAN+rVV10 followed, 6 became heaped. So the one that is given may be barely stable, or a saddle."], "structures_in_r²SCAN+rVV10": {"surface_cell_ang": [[12.58, 0.0], [-6.29, 10.89]], "flat": {"shape": "planar", "raised_atoms": 0, "distances_between_neighbours_ang": [2.67, 2.68, 2.68, 2.68, 2.69], "each_atom's_nearest_in_the_slab_ang": ["H 2.31, H 2.37, O 2.52", "H 2.42", "O 2.47, H 2.57, H 2.61, H 2.61", "H 2.43"], "heights_over_the_clean_slab's_highest_atom_but_H_ang": [2.38, 3.1, 2.29, 2.97], "largest_move_of_a_slab_atom_but_H_ang": 0.12, "bader_charge_e": -0.1, "atoms'_Hirshfeld_moments_muB": [0.0, 0.0, 0.0, 0.0], "moment_of_the_cell_muB": 0.0, "highest_filled_and_lowest_empty_level_on_the_mesh_from_the_vacuum_eV": [-5.32, -3.9], "binding_within_the_cluster_lifted_off_and_frozen_eV": 6.55, "binding_of_that_frozen_cluster_to_the_slab_eV": 1.66, "distance_to_its_periodic_image_ang": 8.3, "atoms_from_its_middle_ang": ["Au 1.29 -0.42 -0.30", "Au 0.68 2.08 0.41", "Au -1.26 0.43 -0.39", "Au -0.71 -2.10 0.28"], "nearest_slab_atoms_ang": ["H -0.12 -1.28 -1.93", "H 0.72 1.28 -1.87", "O -2.19 0.90 -2.63", "O 2.26 -0.65 -2.62", "H -1.45 1.53 -2.75", "H -2.56 -2.00 -1.85", "H 3.00 -0.02 -2.62", "O -0.29 -1.12 -2.86", "H -0.58 -3.19 -2.68", "O 0.58 1.38 -2.82", "H -0.98 3.71 -1.84"]}, "heaped": {"shape": "planar", "raised_atoms": 2, "distances_between_neighbours_ang": [2.5, 2.53, 2.65, 2.74], "each_atom's_nearest_in_the_slab_ang": ["H 4.20", "H 3.04, H 3.33", "H 2.22, H 2.31, O 2.32", "O 2.13"], "heights_over_the_clean_slab's_highest_atom_but_H_ang": [4.61, 3.76, 2.22, 2.11], "largest_move_of_a_slab_atom_but_H_ang": 0.08, "bader_charge_e": -0.2, "atoms'_Hirshfeld_moments_muB": [0.0, 0.0, 0.0, 0.0], "moment_of_the_cell_muB": 0.0, "highest_filled_and_lowest_empty_level_on_the_mesh_from_the_vacuum_eV": [-5.48, -3.07], "binding_within_the_cluster_lifted_off_and_frozen_eV": 6.51, "binding_of_that_frozen_cluster_to_the_slab_eV": 2.8, "distance_to_its_periodic_image_ang": 8.7, "atoms_from_its_middle_ang": ["Au -1.77 0.45 1.43", "Au 0.63 -0.27 0.58", "Au 2.54 -0.76 -0.96", "Au -1.39 0.58 -1.06"], "nearest_slab_atoms_ang": ["O -1.22 0.74 -3.18", "H 0.83 -1.13 -2.32", "H 1.74 0.93 -2.31", "O 3.26 -0.83 -3.16", "H -0.45 1.36 -3.26", "H -3.68 0.51 -2.31", "H -2.66 2.50 -2.31", "H 4.01 -0.20 -3.19", "O 0.66 -1.29 -3.27", "H -1.64 -2.19 -2.33", "O 1.54 1.17 -3.23", "H 2.78 -3.72 -2.32", "O -3.83 0.29 -3.23", "O -2.01 -1.92 -3.18", "O -2.92 2.72 -3.21", "Al -0.88 -0.85 -4.11"]}}, "states_in_HSE06+D3(BJ)": {"flat": {"moment_of_the_cell_muB": 0.0, "highest_filled_and_lowest_empty_level_on_the_mesh_from_the_vacuum_eV": [-5.38, -3.47]}, "heaped": {"moment_of_the_cell_muB": 0.0, "highest_filled_and_lowest_empty_level_on_the_mesh_from_the_vacuum_eV": [-5.6, -2.69]}, "clean slab": {"band_edges_from_the_vacuum_on_a_3x3_mesh_through_Gamma_eV": [-6.32, -0.63]}, "D3's_part_of_heaped_less_flat_which_can_jump_with_coordination_eV": 0.25}, "lone_adatom": {"binding_against_the_free_atom_eV": {"r²SCAN+rVV10": 1.02, "PBEsol": 0.85, "rev-vdW-DF2": 0.82, "HSE06+D3(BJ)": 0.78}, "in_r²SCAN+rVV10": {"each_atom's_nearest_in_the_slab_ang": ["O 2.23, H 2.52, H 2.55"], "heights_over_the_clean_slab's_highest_atom_but_H_ang": [2.18], "largest_move_of_a_slab_atom_but_H_ang": 0.08, "bader_charge_e": -0.14, "atoms'_Hirshfeld_moments_muB": [0.8], "moment_of_the_cell_muB": 1.0, "highest_filled_and_lowest_empty_level_on_the_mesh_from_the_vacuum_eV": [-5.05, -3.47]}}, "free_atom's_unpaired_electrons": {"r²SCAN+rVV10": 1.0, "PBEsol": 1.0, "rev-vdW-DF2": 1.0, "HSE06+D3(BJ)": 1.0}, "bulk_metal_cohesive_energy_eV": {"r²SCAN+rVV10": 3.82, "PBEsol": 3.73, "rev-vdW-DF2": 3.37}, "clean_slab_in_r²SCAN+rVV10": {"band_edges_from_the_vacuum_on_a_3x3_mesh_through_Gamma_eV": [-5.57, -0.57]}, "other_runs": "Those of the lone adatom, the clean slab and the other references are in this pair's record of two atoms, and each smaller cluster's in its own.", "notes_on_the_results": {"doubts": ["Under the flat cluster of 3, a slab atom over 4.5 Å away moved by 1.1 Å, so its energy may include a change of the surface itself."]}, "run_times": ["relaxations with a learned potential, and not DFT, 4 runs (158 atoms): 1 to 11 s each on one shared H100.", "search for a cluster's structures on the learned potential PET-MAD-S v1.6.0 (158 atoms): 997 s on 8 vCPUs (AMD EPYC).", "search for a cluster's structures on the learned potential PET-OMat-S v1.0.0 (158 atoms): 1,074 s on 8 vCPUs (Intel Xeon).", "r²SCAN+rVV10 points of a first look at a cluster, in the DFT code, 6 runs (158 atoms): 151 to 523 s each on 8 vCPUs (Intel Xeon).", "r²SCAN+rVV10 points of a first look at a cluster (first steps chosen on PET-OMat-S v1.0.0, corrected to them), in the DFT code, 8 runs (158 atoms): 97 to 276 s each on 8 vCPUs (AMD EPYC, AMD EPYC 9755, Intel Xeon).", "r²SCAN+rVV10 points of a first look at a cluster (first steps chosen on PET-MAD-S v1.6.0, corrected to them), in the DFT code, 4 runs (158 atoms): 109 to 250 s each on 8 vCPUs (AMD EPYC, AMD EPYC 9755, Intel Xeon).", "r²SCAN+rVV10 points that relax a cluster (first steps chosen on PET-MAD-S v1.6.0, corrected to them), in the DFT code, 2 runs (158 atoms): 289 to 432 s each on 8 vCPUs (AMD EPYC 9755, Intel Xeon).", "r²SCAN+rVV10 points that relax a cluster (first steps chosen on PET-OMat-S v1.0.0, corrected to them), in the DFT code (158 atoms): 356 s on 8 vCPUs (AMD EPYC 9755).", "r²SCAN+rVV10 points that relax a cluster, in the DFT code, 4 runs (158 atoms): 41 to 80 s each on 8 vCPUs (AMD EPYC 9755, Intel Xeon).", "r²SCAN+rVV10 points that relax a cluster, with the search for lower states, in the DFT code, 2 runs (158 atoms): 600 to 814 s each on 16 vCPUs (Intel Xeon 6975P-C).", "r²SCAN+rVV10 points that relax a cluster, with the search for lower states (first steps chosen on PET-MAD-S v1.6.0, corrected to them), in the DFT code (158 atoms): 505 s on 16 vCPUs (Intel Xeon 6975P-C).", "PBEsol points that relax a cluster, with the search for lower states, in the DFT code (158 atoms): 343 s on 16 vCPUs (Intel Xeon).", "rev-vdW-DF2 points that relax a cluster, with the search for lower states, in the DFT code (158 atoms): 364 s on 16 vCPUs (AMD EPYC 9755).", "HSE06+D3(BJ) single point of a cluster on its slab, with the search for lower states, in the DFT code, 2 runs (158 atoms): 1,920 to 2,486 s each on 32 vCPUs (AMD EPYC 9755).", "r²SCAN+rVV10 single points of a cluster lifted off its slab, with the search for lower states, in the DFT code, 2 runs (4 atoms): 76 to 103 s each on 8 vCPUs (AMD EPYC, Intel Xeon).", "PBEsol points that relax a cluster, with the search for lower states (first steps chosen on PET-MAD-S v1.6.0, corrected to them), in the DFT code (158 atoms): 210 s on 16 vCPUs (Intel Xeon 6975P-C).", "rev-vdW-DF2 points that relax a cluster, with the search for lower states (first steps chosen on PET-MAD-S v1.6.0, corrected to them), in the DFT code (158 atoms): 457 s on 16 vCPUs (Intel Xeon Platinum 8488C)."]}